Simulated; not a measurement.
{"property": "how strain changes a point defect's energies", "host": "orthorhombic Si2N2O", "formula": "Si2N2O", "defect": "B on a site of Si paired with O on a site of N", "symbol": "B_Si–O_N", "method": "Plane-wave PAW DFT, in a supercell of 160 sites with one k-point away from Γ, Gaussian smearing of 0.01 eV and no symmetry, at 0 K and without vibrations, dispersion or spin–orbit coupling. Each charge starts from its own lowest site, structure and spin, which a search of many sites, rebonded shapes and random moves had found in r²SCAN and HSE06, without strain and with an older build. HSE06 relaxed the atoms to 0.005 eV/Å without strain, and to 0.01 at each strain of the series. DD-r²SCAN, r²SCAN and HSEsol each moved the atoms again, without strain. Each method has its own lattice and elastic constants, and its cutoff's middle is 510 eV in HSE06, 570 eV in DD-r²SCAN, 570 eV in r²SCAN and 570 eV in HSEsol. DD-r²SCAN is a dielectric-dependent global hybrid on r²SCAN, whose 31.1% of exact exchange is the inverse of r²SCAN's optical permittivity. Each relaxed cell was searched for lower electronic states, with an open shell's net spin held. A strained one starts from the unstrained structure and magnetic order, so another form may come lower under strain. Dipoles come from the stress less the perfect supercell's, averaged over the defect's own symmetry. Charged formation energies have Kumagai and Oba's correction, with r²SCAN's static permittivity and its slope in the strain. Their dipoles take the band edge's own slope, in place of the program's estimated offset.", "known_error": "Against measurements, and as a share of their mean size, HSE06 missed the volumes of 12 dopants in Si, Ge, GaAs and diamond by 20% on average, the pressure shifts of 16 levels in Si, Ge, GaAs and InP by 19%, and the traceless dipoles of 6 defects in Si and diamond by 26%, with every clear sign right. Most of those levels' shifts are largely the band's own. No other host was checked, and so no oxide or nitride.", "definitions": "Strain and stress are positive in tension. The conventional cell's a lies along x and its b in the plane of x and y, and tensors are listed as xx, yy, zz, yz, xz and xy. The elastic dipole is minus the formation energy's slope in the strain, with the atoms' chemical potentials fixed. The relaxation volume is that energy's slope in the pressure, where 1 Å³ is 6.24 meV/GPa. It's the crystal's change of volume at a fixed number of sites. An atom's listed neighbours are only its nearest, and may leave out bonds that are over about a tenth longer. A charged defect's values depend on where its electrons go, and have the Fermi level tied to the valence band's top unless they name the conduction band. Where a strain splits either edge, dipoles and slopes take its mean, while the series takes the highest valence state and the lowest conduction one. Under biaxial strain the crystal is a film on the named plane with a free face, and under uniaxial stress a bar along the named direction with free sides, both by linear elasticity. The values hold only for the printed form and its copies under the host's symmetry. Any form on an unlike site or along an unlike bond wasn't strained, though it can lie close in energy and have slopes of the other sign.", "notes": ["At the charge -2: In the search this pair lay above its separated parts at every Fermi level, so it isn't bound, and would last only while they can't move.", "All the methods share a supercell and k-point that needn't have the host's symmetry. Where an unpaired electron has nearly equal orbitals to choose from, that can pick one or turn the dipole.", "r²SCAN has no value for the charge +1, since a carrier spread over the supercell.", "At a biaxial strain of -2% in HSE06, the charge -2 may have changed its form, as an atom moved 0.44 Å."], "host_crystal": {"space_group": "Cmc2_1", "a_b_c_Å": {"HSE06": [8.887, 5.506, 4.857], "DD-r²SCAN": [8.832, 5.474, 4.829], "r²SCAN": [8.885, 5.501, 4.856], "HSEsol": [8.856, 5.485, 4.836]}, "volume_per_atom_Å3": {"HSE06": 11.88, "DD-r²SCAN": 11.67, "r²SCAN": 11.87, "HSEsol": 11.75}, "bulk_modulus_GPa": {"HSE06": 143, "DD-r²SCAN": 147, "r²SCAN": 134, "HSEsol": 139}, "elastic_constants_in_HSE06_GPa": {"C11": 337, "C12": 91, "C13": 59, "C22": 260, "C23": 39, "C33": 337, "C44": 143, "C55": 64, "C66": 80}, "band_gap_eV": {"HSE06": 6.59, "DD-r²SCAN": 8.2, "r²SCAN": 5.63, "HSEsol": 6.57}, "gap_under_pressure_meV_per_GPa": {"HSE06": 57.8, "DD-r²SCAN": 63.2, "r²SCAN": 66.4, "HSEsol": 59.0}, "dipole_to_add_per_unit_charge_for_the_conduction_band_in_HSE06_eV": [11.1, 5.8, 9.1, 0.0, 0.0, 0.0]}, "states": [{"charge": 1, "net_spin_μB": 1, "structure_in_HSE06": {"point_group_within_0.04_Å": "1", "in_words": "One B has 1 O at 1.35 Å and 2 N at 1.44 to 1.55 Å, and lies 0.53 Å from a site of Si, which in the perfect crystal has 4 neighbours at a mean 1.70 Å. One O has 2 Si at 1.64 to 1.65 Å, and lies 0.19 Å from a site of N, which in the perfect crystal has 3 neighbours at a mean 1.72 Å. The largest moments, in μB, are 0.68 on N.", "nearest_atoms_Å": ["O -0.64 0.91 -0.49", "B 0.63 -0.91 0.50", "O 1.81 -0.30 0.27", "N 0.04 -1.94 -0.31", "N 0.02 -0.73 1.91", "Si -0.95 0.67 -2.09", "Si -0.94 2.32 0.30"]}, "Bader_charges_and_volumes_in_HSE06": "B +2.35 e and 1.6 Å³; O -1.67 e and 15.5 Å³; the perfect host's N -2.39 e and 17.4 Å³; the perfect host's O -1.69 e and 17.7 Å³; the perfect host's Si +3.24 e and 3.0 Å³", "elastic_dipole_eV": {"HSE06": [-8.7, -4.1, -8.7, -6.6, 2.2, -0.2], "DD-r²SCAN": [-9.4, -4.4, -9.2, -6.6, 2.2, 0.0], "HSEsol": [-9.4, -4.9, -9.0, -6.3, 2.1, 0.0]}, "relaxation_volume_Å3": {"HSE06": -7.6, "DD-r²SCAN": -7.9, "HSEsol": -8.5}, "relaxation_volume_with_the_Fermi_level_at_the_conduction_band_Å3": {"HSE06": 1.7, "DD-r²SCAN": 2.2, "HSEsol": 0.9}, "slopes_of_the_formation_energy": {"meV_per_%_of_biaxial_strain": {"(0 0 1)": {"HSE06": 103, "DD-r²SCAN": 113, "HSEsol": 118}}, "meV_per_%_of_strain_under_uniaxial_stress": {"[1 0 0]": {"HSE06": 62, "DD-r²SCAN": 67, "HSEsol": 67}}}}, {"charge": 0, "net_spin_μB": 0, "structure_in_HSE06": {"point_group_within_0.1_Å": "1", "in_words": "One B has 1 O at 1.38 Å and 2 N at 1.47 to 1.50 Å, and lies 0.53 Å from a site of Si, which in the perfect crystal has 4 neighbours at a mean 1.70 Å. One O has 2 Si at 1.64 to 1.65 Å, and lies 0.21 Å from a site of N, which in the perfect crystal has 3 neighbours at a mean 1.72 Å.", "nearest_atoms_Å": ["O -0.65 0.90 -0.53", "B 0.64 -0.91 0.53", "O 1.82 -0.32 0.16", "N 0.06 -1.95 -0.33", "N 0.08 -0.72 1.91", "Si -0.94 0.66 -2.12", "Si -0.94 2.30 0.29"]}, "Bader_charges_and_volumes_in_HSE06": "B +2.35 e and 1.6 Å³; O -1.67 e and 15.5 Å³", "elastic_dipole_eV": {"HSE06": [-6.3, -3.6, -8.2, -7.6, 1.7, -1.4], "DD-r²SCAN": [-6.5, -3.7, -8.4, -7.7, 1.6, -1.3], "r²SCAN": [-6.0, -3.4, -8.0, -7.4, 1.6, -1.3], "HSEsol": [-6.3, -3.7, -8.2, -7.2, 1.5, -1.2]}, "relaxation_volume_Å3": {"HSE06": -6.5, "DD-r²SCAN": -6.5, "r²SCAN": -6.6, "HSEsol": -6.7}, "slopes_of_the_formation_energy": {"meV_per_%_of_biaxial_strain": {"(0 0 1)": {"HSE06": 75, "DD-r²SCAN": 79, "r²SCAN": 74, "HSEsol": 78}}, "meV_per_%_of_strain_under_uniaxial_stress": {"[1 0 0]": {"HSE06": 40, "DD-r²SCAN": 42, "r²SCAN": 39, "HSEsol": 41}}}}, {"charge": -2, "net_spin_μB": 0, "structure_in_HSE06": {"point_group_within_0.1_Å": "1", "in_words": "One B has 2 O at 1.42 to 1.47 Å and 2 N at 1.57 to 1.59 Å, and lies 0.29 Å from a site of Si, which in the perfect crystal has 4 neighbours at a mean 1.70 Å. One O has 1 B at 1.42 Å and 1 Si at 1.66 Å, and lies 0.62 Å from a site of N, which in the perfect crystal has 3 neighbours at a mean 1.72 Å. The host's other largest moves are O by 0.47 Å, Si by 0.41 Å and Si by 0.33 Å.", "nearest_atoms_Å": ["O -0.42 0.47 -0.32", "B 0.41 -0.48 0.33", "O 1.80 -0.07 0.12", "N 0.11 -1.85 -0.37", "N 0.00 -0.45 1.86", "Si -1.00 1.05 -1.77", "Si -1.20 2.62 0.04", "O -2.73 3.24 0.27"]}, "Bader_charges_and_volumes_in_HSE06": "B +2.37 e and 1.3 Å³; O -1.66 e and 14.3 Å³", "elastic_dipole_eV": {"HSE06": [6.1, 7.0, -9.4, -8.5, -1.1, -4.9], "DD-r²SCAN": [6.8, 7.7, -10.0, -8.9, -1.3, -5.2], "r²SCAN": [6.3, 8.3, -8.7, -8.8, -1.2, -4.9], "HSEsol": [6.5, 7.0, -9.2, -8.6, -1.1, -4.9]}, "relaxation_volume_Å3": {"HSE06": 1.5, "DD-r²SCAN": 1.8, "r²SCAN": 2.9, "HSEsol": 1.8}, "relaxation_volume_with_the_Fermi_level_at_the_conduction_band_Å3": {"HSE06": -17.1, "DD-r²SCAN": -18.4, "r²SCAN": -18.4, "HSEsol": -17.1}, "slopes_of_the_formation_energy": {"meV_per_%_of_biaxial_strain": {"(0 0 1)": {"HSE06": -158, "DD-r²SCAN": -172, "r²SCAN": -167, "HSEsol": -160}}, "meV_per_%_of_strain_under_uniaxial_stress": {"[1 0 0]": {"HSE06": -51, "DD-r²SCAN": -57, "r²SCAN": -49, "HSEsol": -55}}}}], "levels": [{"transition": "(+1/0)", "notes": ["In HSEsol it lies outside the gap."], "above_the_valence_band_eV": {"HSE06": 0.02, "DD-r²SCAN": 0.91, "HSEsol": -0.03}, "growth_of_its_distance_from_the_valence_band_meV_per_GPa": {"HSE06": 7, "DD-r²SCAN": 9, "HSEsol": 11}, "growth_of_its_distance_from_the_conduction_band_meV_per_GPa": {"HSE06": 51, "DD-r²SCAN": 54, "HSEsol": 48}}, {"transition": "(0/-2)", "above_the_valence_band_eV": {"HSE06": 5.69, "DD-r²SCAN": 6.81, "r²SCAN": 5.07, "HSEsol": 5.7}, "growth_of_its_distance_from_the_valence_band_meV_per_GPa": {"HSE06": 25, "DD-r²SCAN": 26, "r²SCAN": 30, "HSEsol": 26}, "growth_of_its_distance_from_the_conduction_band_meV_per_GPa": {"HSE06": 33, "DD-r²SCAN": 37, "r²SCAN": 37, "HSEsol": 33}}], "agreement_of_the_methods": "Each of the defect's volumes and slopes has 3 to 4 methods. Of the 15 that aren't close to zero, they agree on every sign, and their range is a median 12% of the largest size. They agree on the order of the charges' volumes.", "series_in_HSE06": {"hydrostatic_pressure": {"volume_change_%": [-1.5, 0.0, 1.5], "pressure_GPa": [2.08, 0.0, -2.21], "band_gap_eV": [6.716, 6.587, 6.467], "charge_+1": {"change_in_formation_energy_meV": [-109, 0, 96], "the_same_at_the_conduction_band_meV": [20, 0, -25], "mean_distance_from_B_to_its_1_nearest_O_Å": [1.354, 1.354, 1.354], "mean_distance_from_O_to_its_2_nearest_Si_Å": [1.646, 1.647, 1.649]}, "charge_0": {"change_in_formation_energy_meV": [-87, 0, 86], "mean_distance_from_B_to_its_1_nearest_O_Å": [1.378, 1.379, 1.38], "mean_distance_from_O_to_its_2_nearest_Si_Å": [1.639, 1.641, 1.643]}, "charge_-2": {"change_in_formation_energy_meV": [25, 0, -16], "mean_distance_from_B_to_its_2_nearest_O_Å": [1.443, 1.444, 1.445], "mean_distance_from_O_to_its_1_nearest_B_Å": [1.416, 1.416, 1.417]}, "(+1/0)_above_the_valence_band_eV": [0.038, 0.016, 0.006], "(0/-2)_above_the_valence_band_eV": [5.748, 5.692, 5.641]}, "biaxial_strain_on_(0 0 1)": {"strain_%": [-2.0, -1.0, 0.0, 1.0, 2.0], "stress_GPa": [-6.86, -3.59, 0.0, 3.87, 7.85], "volume_change_per_unit_strain": 1.71, "band_gap_eV": [6.892, 6.735, 6.587, 6.447, 6.306], "rise_of_the_valence_top_beyond_its_mean_slope_meV": [-27, -7, 0, -6, -22], "charge_+1": {"change_in_formation_energy_meV": [-264, -119, 0, 85, 132], "the_same_at_the_conduction_band_meV": [41, 28, 0, -55, -149], "mean_distance_from_B_to_its_1_nearest_O_Å": [1.351, 1.352, 1.354, 1.356, 1.358], "mean_distance_from_O_to_its_2_nearest_Si_Å": [1.647, 1.647, 1.647, 1.648, 1.649]}, "charge_0": {"change_in_formation_energy_meV": [-153, -77, 0, 69, 124], "mean_distance_from_B_to_its_1_nearest_O_Å": [1.374, 1.376, 1.379, 1.382, 1.386], "mean_distance_from_O_to_its_2_nearest_Si_Å": [1.639, 1.64, 1.641, 1.642, 1.644]}, "charge_-2": {"change_in_formation_energy_meV": [338, 166, 0, -156, -313], "mean_distance_from_B_to_its_2_nearest_O_Å": [1.457, 1.443, 1.444, 1.447, 1.451], "mean_distance_from_O_to_its_1_nearest_B_Å": [1.419, 1.418, 1.416, 1.414, 1.413]}, "(+1/0)_above_the_valence_band_eV": [0.126, 0.059, 0.016, 0.0, 0.007], "(0/-2)_above_the_valence_band_eV": [5.938, 5.813, 5.692, 5.579, 5.473]}, "uniaxial_stress_along_[1 0 0]": {"strain_%": [-1.0, 0.0, 1.0], "stress_GPa": [-2.97, 0.0, 3.0], "volume_change_per_unit_strain": 0.53, "band_gap_eV": [6.659, 6.587, 6.501], "charge_+1": {"change_in_formation_energy_meV": [-66, 0, 58], "the_same_at_the_conduction_band_meV": [6, 0, -29], "mean_distance_from_B_to_its_1_nearest_O_Å": [1.352, 1.354, 1.356], "mean_distance_from_O_to_its_2_nearest_Si_Å": [1.647, 1.647, 1.647]}, "charge_0": {"change_in_formation_energy_meV": [-42, 0, 37], "mean_distance_from_B_to_its_1_nearest_O_Å": [1.376, 1.379, 1.382], "mean_distance_from_O_to_its_2_nearest_Si_Å": [1.641, 1.641, 1.641]}, "charge_-2": {"change_in_formation_energy_meV": [31, 0, -61], "mean_distance_from_B_to_its_2_nearest_O_Å": [1.451, 1.444, 1.444], "mean_distance_from_O_to_its_1_nearest_B_Å": [1.413, 1.416, 1.418]}, "(+1/0)_above_the_valence_band_eV": [0.04, 0.016, -0.005], "notes": ["At +1%, (+1/0) lies in the valence band, so the charge +1 isn't stable in the gap there, though the supercell holds it."], "(0/-2)_above_the_valence_band_eV": [5.729, 5.692, 5.643]}}, "run_times": ["HSE06 relaxation and search for lower states of the perfect supercell, in the DFT code (160 atoms): 24 s on one H200.", "HSE06 relaxation and search for lower states, in the DFT code, 3 runs (160 atoms): 26 s each on one H100.", "HSE06 relaxations and searches for lower states under strain of the perfect supercell, in the DFT code, 3 runs (160 atoms): 44 to 80 s each on one H200.", "HSE06 relaxations and searches for lower states under strain, in the DFT code, 3 runs (160 atoms): 166 to 232 s each on one H100.", "DD-r²SCAN relaxation and search for lower states of the perfect supercell, in the DFT code (160 atoms): 47 s on one H200.", "DD-r²SCAN relaxation and search for lower states, in the DFT code, 3 runs (160 atoms): 36 to 44 s each on one H100.", "r²SCAN relaxation and search for lower states of the perfect supercell, in the DFT code (160 atoms): 101 s on 8 vCPUs (AMD EPYC).", "r²SCAN relaxation and search for lower states, in the DFT code, 3 runs (160 atoms): 135 to 540 s each on 8 vCPUs (AMD EPYC 9755).", "HSEsol relaxation and search for lower states of the perfect supercell, in the DFT code (160 atoms): 34 s on one H200.", "HSEsol relaxation and search for lower states, in the DFT code, 3 runs (160 atoms): 37 to 67 s each on one H100."]}